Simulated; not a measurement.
{"series": "The (100) films of W2N (fcc metal with ordered N in half of its octahedral holes)", "what_changes": "the thickness", "about": "These values are gathered from the members' own records, and the series may have further members that aren't given here. A pair of members is compared in the methods that have both. The methods disagree on it if two put it in opposite orders, each by more than any stated margin, and it's otherwise too close to tell if one is within that margin. Signs are counted likewise. A percentage is null where the mean size is within the margin. Agreement between methods doesn't show that they're right.", "quantities": [{"quantity": "the ballistic conductance per area along [010], in 1/(fΩ m²)", "methods_and_checks": [{"for": ["0.21 nm, of W4N2"], "about": "Plane-wave DFT in VASP, for perfect, free-standing cuts through the crystal, relaxed in r²SCAN in their shortest repeat, and scaled to each other method's lattice. Sizes are nominal. The ballistic conductance counts the open channels at 300 K, and isn't a resistivity. It hasn't been checked against measurements."}, {"for": ["0.43 nm, of W8N4", "0.64 nm, of W12N6"], "about": "Plane-wave DFT in VASP, for perfect, free-standing cuts through the crystal, relaxed in r²SCAN in their shortest repeat, and scaled to each other method's lattice. PBEsol+SOC has spin–orbit coupling. Sizes are nominal. The ballistic conductance counts the open channels at 300 K, and isn't a resistivity. It hasn't been checked against measurements."}], "members": [{"member": "0.21 nm, of W4N2", "note": "It has moments in r²SCAN, unlike the bulk in these runs. r²SCAN tends to overestimate a metal's moments, so they may be too large or spurious.", "r²SCAN": 0.732, "PBEsol": 0.961, "RPBE": 0.793}, {"member": "0.43 nm, of W8N4", "r²SCAN": 1.12, "PBEsol": 1.18, "RPBE": 1.14, "PBEsol+SOC": 0.938}, {"member": "0.64 nm, of W12N6", "r²SCAN": 0.679, "PBEsol": 0.699, "RPBE": 0.681, "PBEsol+SOC": 0.659}], "agreement": {"margin": 0.03, "all methods": {"on_each_member's_sign": {"agree": 3, "disagree": 0}, "on_each_pair's_order": {"agree": 3, "disagree": 0}}, "PBEsol against r²SCAN": {"on_each_member's_sign": {"agree": 3, "disagree": 0}, "on_each_pair's_order": {"agree": 3, "disagree": 0}, "mean_difference": 0.103, "mean_absolute_difference_as_percent_of_the_mean_size": 12.2, "mean_absolute_difference_in_changes_between_members_as_percent_of_their_mean_size": 47.4}, "RPBE against r²SCAN": {"on_each_member's_sign": {"agree": 3, "disagree": 0}, "on_each_pair's_order": {"agree": 3, "disagree": 0}, "mean_difference": 0.0277, "mean_absolute_difference_as_percent_of_the_mean_size": 3.3, "mean_absolute_difference_in_changes_between_members_as_percent_of_their_mean_size": 13.4}, "PBEsol+SOC against r²SCAN": {"on_each_member's_sign": {"agree": 2, "disagree": 0}, "on_each_pair's_order": {"agree": 1, "disagree": 0}, "mean_difference": -0.101, "mean_absolute_difference_as_percent_of_the_mean_size": 11.2, "mean_absolute_difference_in_changes_between_members_as_percent_of_their_mean_size": 36.7}}}, {"quantity": "the ballistic conductance per area along [001], in 1/(fΩ m²)", "methods_and_checks": [{"for": ["0.21 nm, of W4N2"], "about": "Plane-wave DFT in VASP, for perfect, free-standing cuts through the crystal, relaxed in r²SCAN in their shortest repeat, and scaled to each other method's lattice. Sizes are nominal. The ballistic conductance counts the open channels at 300 K, and isn't a resistivity. It hasn't been checked against measurements."}, {"for": ["0.43 nm, of W8N4", "0.64 nm, of W12N6"], "about": "Plane-wave DFT in VASP, for perfect, free-standing cuts through the crystal, relaxed in r²SCAN in their shortest repeat, and scaled to each other method's lattice. PBEsol+SOC has spin–orbit coupling. Sizes are nominal. The ballistic conductance counts the open channels at 300 K, and isn't a resistivity. It hasn't been checked against measurements."}], "members": [{"member": "0.21 nm, of W4N2", "note": "It has moments in r²SCAN, unlike the bulk in these runs. r²SCAN tends to overestimate a metal's moments, so they may be too large or spurious.", "r²SCAN": 1.1, "PBEsol": 0.98, "RPBE": 1.06}, {"member": "0.43 nm, of W8N4", "r²SCAN": 0.961, "PBEsol": 1.01, "RPBE": 0.98, "PBEsol+SOC": 0.646}, {"member": "0.64 nm, of W12N6", "r²SCAN": 0.529, "PBEsol": 0.552, "RPBE": 0.515, "PBEsol+SOC": 0.486}], "agreement": {"margin": 0.02, "all methods": {"on_each_member's_sign": {"agree": 3, "disagree": 0}, "on_each_pair's_order": {"agree": 2, "disagree": 1}}, "PBEsol against r²SCAN": {"on_each_member's_sign": {"agree": 3, "disagree": 0}, "on_each_pair's_order": {"agree": 2, "disagree": 1}, "mean_difference": -0.016, "mean_absolute_difference_as_percent_of_the_mean_size": 7.4, "mean_absolute_difference_in_changes_between_members_as_percent_of_their_mean_size": 29.6}, "RPBE against r²SCAN": {"on_each_member's_sign": {"agree": 3, "disagree": 0}, "on_each_pair's_order": {"agree": 3, "disagree": 0}, "mean_difference": -0.0117, "mean_absolute_difference_as_percent_of_the_mean_size": 2.8, "mean_absolute_difference_in_changes_between_members_as_percent_of_their_mean_size": 10.3}, "PBEsol+SOC against r²SCAN": {"on_each_member's_sign": {"agree": 2, "disagree": 0}, "on_each_pair's_order": {"agree": 1, "disagree": 0}, "mean_difference": -0.179, "mean_absolute_difference_as_percent_of_the_mean_size": 24.0, "mean_absolute_difference_in_changes_between_members_as_percent_of_their_mean_size": 63.0}}}, {"quantity": "the excess energy over the bulk and any surplus element, for the nominal surface, as a mean of both faces, in J/m²", "methods_and_checks": [{"for": ["0.21 nm, of W4N2"], "about": "Plane-wave DFT in VASP, for perfect, free-standing cuts through the crystal, relaxed in r²SCAN in their shortest repeat, and scaled to each other method's lattice. Sizes are nominal. The ballistic conductance counts the open channels at 300 K, and isn't a resistivity. It hasn't been checked against measurements."}, {"for": ["0.43 nm, of W8N4", "0.64 nm, of W12N6"], "about": "Plane-wave DFT in VASP, for perfect, free-standing cuts through the crystal, relaxed in r²SCAN in their shortest repeat, and scaled to each other method's lattice. PBEsol+SOC has spin–orbit coupling. Sizes are nominal. The ballistic conductance counts the open channels at 300 K, and isn't a resistivity. It hasn't been checked against measurements."}], "members": [{"member": "0.21 nm, of W4N2", "note": "It has moments in r²SCAN, unlike the bulk in these runs. r²SCAN tends to overestimate a metal's moments, so they may be too large or spurious.", "r²SCAN": 2.6, "PBEsol": 2.93, "RPBE": 2.29}, {"member": "0.43 nm, of W8N4", "r²SCAN": 1.94, "PBEsol": 2.17, "RPBE": 1.62}, {"member": "0.64 nm, of W12N6", "r²SCAN": 2.15, "PBEsol": 2.36, "RPBE": 1.8}], "agreement": {"margin": 0.03, "all methods": {"on_each_member's_sign": {"agree": 3, "disagree": 0}, "on_each_pair's_order": {"agree": 3, "disagree": 0}}, "PBEsol against r²SCAN": {"on_each_member's_sign": {"agree": 3, "disagree": 0}, "on_each_pair's_order": {"agree": 3, "disagree": 0}, "mean_difference": 0.257, "mean_absolute_difference_as_percent_of_the_mean_size": 11.5, "mean_absolute_difference_in_changes_between_members_as_percent_of_their_mean_size": 18.2}, "RPBE against r²SCAN": {"on_each_member's_sign": {"agree": 3, "disagree": 0}, "on_each_pair's_order": {"agree": 3, "disagree": 0}, "mean_difference": -0.327, "mean_absolute_difference_as_percent_of_the_mean_size": 14.6, "mean_absolute_difference_in_changes_between_members_as_percent_of_their_mean_size": 6.1}}}]}